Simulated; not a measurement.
{"material": "amorphous Si₃₆Mg₃₄Y₂₂Ti₈ oxynitride with 31% N", "family": "silicate, aluminate and oxynitride glasses", "design": {"Al": 0, "Mg": 34, "Sr": 0, "La": 0, "Y": 22, "Sc": 0, "Ta": 0, "Ti": 8, "nitrogen": 31}, "nominal_atomic_percent": {"Si": 15.37, "Mg": 14.52, "Y": 9.39, "Ti": 3.42, "O": 39.54, "N": 17.76}, "method": "One small cell of this glass, which a learned potential quenched from the melt. r²SCAN in the DFT code relaxed the atoms without spin, in a cell whose volume the potential had set, and HSE06 was run on the result. A gap lies between a cell's highest filled and lowest empty levels at Γ, so tail and defect states count. The formation energy is from the elements' crystals and O₂ and N₂ molecules, with no correction. The quench is many orders of magnitude faster than any real melt's, and the glass has no hydrogen or pores, so a deposited film may be denser or lighter. This composition may crystallise, unmix or lose nitrogen when it is really melted.", "check_against_measurements": "None of these values has been checked against measurements.", "atoms_in_the_cell": {"Mg": 12, "N": 14, "O": 33, "Si": 12, "Ti": 3, "Y": 8}, "shows_crystalline_order": false, "formation_energy_ev_per_atom": -2.567, "r2scan_gap_ev": 2.421, "hse06_gap_ev": 3.516, "relaxation": {"converged": true, "steps": 22, "energy_change_ev": -0.329, "largest_force_left_ev_per_angstrom": 0.047}, "structure_from_the_learned_potential": {"cubic_cell_side_angstrom": 10.066, "positions_angstrom": {"Mg": [[5.366, 7.918, 2.258], [8.538, 0.944, 9.537], [6.207, 6.477, 7.851], [1.289, 3.523, 1.414], [3.667, 1.261, 9.201], [0.169, 7.313, 2.142], [4.625, 7.911, 5.094], [7.518, 0.589, 6.582], [9.424, 4.395, 4.123], [1.018, 9.721, 0.001], [1.293, 5.729, 8.618], [3.453, 8.459, 8.036]], "N": [[1.796, 8.58, 1.532], [6.97, 7.857, 9.063], [9.9, 2.401, 4.851], [7.618, 6.79, 6.349], [6.677, 9.162, 1.154], [0.807, 9.515, 4.834], [9.46, 3.481, 2.247], [0.883, 2.408, 7.33], [9.541, 4.628, 6.212], [1.841, 5.782, 1.723], [9.806, 6.761, 7.864], [9.198, 8.988, 9.818], [4.597, 4.154, 5.862], [9.232, 7.424, 4.054]], "O": [[9.449, 9.812, 7.256], [3.865, 4.486, 2.923], [2.468, 2.971, 9.75], [7.936, 9.574, 5.074], [5.886, 1.431, 5.323], [7.553, 5.186, 4.101], [4.992, 2.521, 0.079], [7.549, 2.577, 0.048], [7.624, 4.974, 8.309], [3.083, 1.169, 5.316], [3.017, 6.88, 4.17], [4.421, 1.809, 7.477], [8.136, 2.382, 7.071], [2.557, 6.983, 9.385], [6.233, 4.412, 1.29], [6.328, 7.492, 3.972], [2.4, 5.202, 7.049], [1.512, 4.845, 4.242], [0.274, 1.565, 9.914], [8.494, 6.805, 1.226], [6.844, 0.428, 8.563], [4.573, 9.34, 3.406], [4.524, 9.466, 9.424], [2.139, 0.103, 8.47], [4.648, 9.399, 6.43], [0.319, 4.18, 9.455], [4.822, 4.934, 8.457], [6.219, 2.132, 2.53], [4.204, 6.855, 1.24], [4.508, 6.848, 6.849], [9.006, 0.094, 2.929], [1.95, 8.329, 6.785], [1.641, 1.788, 2.587]], "Si": [[9.314, 9.173, 4.284], [6.27, 2.773, 1.044], [9.546, 2.93, 6.424], [2.607, 7.218, 0.949], [2.647, 5.553, 3.256], [7.919, 8.147, 0.49], [8.642, 5.666, 7.167], [7.667, 6.766, 4.624], [4.054, 5.275, 6.983], [4.519, 0.907, 6.109], [6.111, 9.327, 9.525], [0.994, 2.708, 9.003]], "Ti": [[8.762, 8.259, 8.067], [1.198, 10.012, 6.735], [9.912, 1.88, 3.097]], "Y": [[1.049, 6.8, 5.622], [2.314, 3.253, 5.679], [4.104, 4.708, 0.506], [6.598, 0.162, 3.399], [2.486, 9.94, 3.313], [8.466, 4.653, 0.539], [5.735, 3.889, 4.009], [6.177, 3.069, 7.986]]}}, "structure_relaxed_by_dft": {"cubic_cell_side_angstrom": 10.066, "positions_angstrom": {"Mg": [[5.365, 7.939, 2.266], [8.554, 0.95, 9.45], [6.225, 6.502, 7.846], [1.231, 3.621, 1.313], [3.663, 1.21, 9.175], [0.115, 7.401, 2.038], [4.576, 7.956, 5.055], [7.606, 0.514, 6.629], [9.447, 4.477, 4.087], [0.998, 9.749, 0.099], [1.25, 5.789, 8.478], [3.306, 8.38, 8.08]], "N": [[1.859, 8.569, 1.548], [6.952, 7.863, 9.127], [9.899, 2.491, 4.797], [7.856, 6.938, 6.434], [6.634, 9.225, 1.187], [0.975, 9.417, 4.994], [9.428, 3.603, 2.174], [0.919, 2.328, 7.276], [9.638, 4.689, 6.297], [1.871, 5.76, 1.673], [9.407, 6.406, 8.588], [9.188, 8.964, 9.968], [4.781, 4.178, 5.859], [9.324, 7.49, 4.036]], "O": [[9.363, 9.818, 7.413], [3.887, 4.52, 2.912], [2.519, 2.874, 9.707], [8.109, 9.68, 5.026], [5.932, 1.044, 5.557], [7.593, 5.306, 4.202], [5.052, 2.463, 0.068], [7.623, 2.593, 0.045], [7.413, 4.834, 8.116], [3.36, 1.479, 4.907], [3.048, 6.879, 4.114], [4.227, 1.776, 7.392], [8.155, 2.377, 7.016], [2.614, 6.872, 9.389], [6.235, 4.411, 1.264], [6.408, 7.635, 4.07], [2.459, 5.209, 6.94], [1.509, 4.88, 4.192], [0.284, 1.539, 9.873], [8.357, 6.816, 1.364], [6.804, 0.44, 8.565], [4.577, 9.338, 3.425], [4.514, 9.421, 9.355], [2.115, 0.005, 8.504], [3.934, 9.39, 6.306], [0.415, 4.114, 9.426], [4.769, 4.93, 8.432], [6.313, 2.162, 2.536], [4.237, 6.837, 1.25], [4.538, 6.879, 6.819], [9.305, 0.101, 2.904], [1.35, 7.985, 7.245], [1.643, 1.899, 2.504]], "Si": [[9.485, 9.232, 4.284], [6.343, 2.775, 1.015], [9.585, 2.949, 6.41], [2.638, 7.191, 0.938], [2.646, 5.55, 3.2], [7.859, 8.152, 0.582], [8.621, 5.613, 7.261], [7.771, 6.888, 4.689], [4.103, 5.283, 6.929], [4.371, 0.867, 6.043], [6.096, 9.346, 9.538], [1.045, 2.65, 8.953]], "Ti": [[8.808, 8.111, 8.273], [1.051, 9.827, 6.935], [9.933, 2.015, 3.014]], "Y": [[1.148, 6.899, 5.412], [2.309, 3.259, 5.605], [4.103, 4.67, 0.451], [6.615, 0.154, 3.469], [2.503, 10.046, 3.312], [8.504, 4.765, 0.341], [5.804, 4.048, 3.889], [6.089, 3.008, 7.804]]}}, "run_times": ["a learned potential's quench at 7 K/ps in LAMMPS, 4 melts to a run, 4 runs (398 to 401 atoms): 2,992 to 3,044 s each on 4 vCPUs (Intel Xeon).", "a learned potential's quench of 6 small cells in LAMMPS (80 atoms): 176 s on 4 vCPUs (Intel Xeon).", "r²SCAN relaxation, 6 runs (79 to 82 atoms): 38 to 377 s each on 16 vCPUs (AMD EPYC, Intel Xeon).", "r²SCAN single point, 6 runs (79 to 82 atoms): 7 to 18 s each on 16 vCPUs (AMD EPYC, Intel Xeon).", "HSE06 single point, 6 runs (79 to 82 atoms): 15 to 32 s each on 16 vCPUs (AMD EPYC, Intel Xeon)."]}